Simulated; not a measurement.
{"formula": "AcTeCl", "space_group": "Pnma", "property": "orbital make-up of the electronic states", "method": {"name": "r²SCAN+rVV10, with Löwdin's projections of the states", "program": "our DFT code", "known_error": "In our tests on 61 crystals, our DFT code and VASP agreed within 0.05 eV on a centre and 1 point on a share nine times in ten, but another choice of orbitals often changes a share by 10 to 60% of itself, and typically moves a centre by 0.1 eV, or by 0.3 for an early metal's d and 0.7 for a metal's p."}, "notes": ["Our DFT code projects the states on free atoms' orbitals, made orthogonal by Löwdin's method, and our own script averages over energy, so counts and shares are approximate.", "A shell's centre is the mean energy of the middle 80% of its filled states, over all its element's atoms, and its marks are the means around their 10% and 90% points. Its count includes its share of the bonds, so a formally empty shell has one too.", "Energies are from the valence-band top, and states are counted down to −12 eV, or −17 for Ac 6d, Te 5s, Te 5p and Cl 3p. A shell may have gaps between its marks, so its centre is a mean and needn't be a level. Weight in a distant band can pull a mark far out, and the centre too.", "The shares of the highest filled and the lowest empty state are means over any states that are degenerate with them. Those within 0.3 eV can differ, since a flatter band nearby can outweigh that state.", "The rest of the states lies in shells that aren't named, such as most elements' outer s, or in no orbital, as between the atoms. Most metals' empty p shells aren't projected on, so their neighbours' counts and shares take in part of that weight.", "The d shell of Ac is wide enough to take in part of the neighbours' states, so its weight in the filled states can be too high.", "The f shell of Ac is empty in the free atom, so its count is mixed in from other states, and its weight in the filled states depends much on the projection.", "r²SCAN puts the empty f levels of Ac too low, so their share of the lowest empty states can be too high.", "These states are calculated without spin–orbit coupling, which would split Te 5p.", "The remaining notes are on the crystal's structure and ground state.", "The gap in r²SCAN+rVV10 is typically 20 to 30% too narrow, by our tests.", "With spin–orbit coupling a gap in r²SCAN+rVV10 is usually too narrow, so it needn't be nearer the real one than the gap without."], "values": {"filled_shells": {"Ac 6d": {"electrons_per_atom": 1.8, "centre_eV": null, "lower_mark_eV": null, "upper_mark_eV": -0.9}, "Ac 5f": {"electrons_per_atom": 0.4, "centre_eV": -2.81, "lower_mark_eV": -8.1, "upper_mark_eV": -0.6}, "Te 5s": {"electrons_per_atom": 1.6, "centre_eV": -9.85, "lower_mark_eV": -10.2, "upper_mark_eV": -9.5}, "Te 5p": {"electrons_per_atom": 4.5, "centre_eV": -1.37, "lower_mark_eV": -2.9, "upper_mark_eV": -0.5}, "Cl 3p": {"electrons_per_atom": 5.3, "centre_eV": -4.33, "lower_mark_eV": -5.0, "upper_mark_eV": -2.9}}, "shares_within_0.3_eV_of_the_valence_band_top_percent": {"Te 5p": 77, "Cl 3p": 9, "Ac 6d": 7, "Ac 5f": 4, "the rest": 3}, "shares_within_0.3_eV_of_the_conduction_band_bottom_percent": {"Ac 6d": 80, "Ac 5f": 8, "Te 5p": 1, "Cl 3p": 1, "Te 5s": 1, "the rest": 9}, "shares_of_the_highest_filled_state_percent": {"Te 5p": 74, "Cl 3p": 15, "Ac 6d": 8, "the rest": 2}, "shares_of_the_lowest_empty_state_percent": {"Ac 6d": 82, "Ac 5f": 7, "the rest": 10}}, "structure": {"cell": {"a": 8.169, "b": 4.676, "c": 9.643}, "sites": [["Ac", "4c", 0.2399, 0.25, 0.1294], ["Te", "4c", 0.4614, 0.25, 0.8285], ["Cl", "4c", 0.366, 0.25, 0.4401]], "relaxed_in": "r²SCAN+rVV10", "starting_structure": "a guess, made by putting other elements into another crystal's structure, and relaxing or resizing it with learned potentials"}, "ground_state": {"method": "r²SCAN+rVV10", "program": "our DFT code", "energy_above_hull_meV_per_atom": 0, "magnetic_order": "none"}, "notes_on_the_results": {"notes": ["Part of Ac 6d lies far down, among the s bands, which pull its lower mark down to −12.1 eV, and can pull its centre too, which comes out at −3.76 eV, so neither is given as a value."]}, "run_times": {"this_property": ["Our DFT code, r²SCAN+rVV10 single point with density of states (12 atoms, 54 k-points, 504-point k-mesh for the density of states): 64 s on 16 vCPUs (Intel Xeon)."]}}